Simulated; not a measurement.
{"property": "how strain changes a point defect's energies", "host": "rock-salt MgO", "formula": "MgO", "defect": "a vacancy of Mg", "symbol": "v_Mg", "method": "Plane-wave PAW DFT, in a supercell of 160 sites with one k-point away from Γ, Gaussian smearing of 0.01 eV and no symmetry, at 0 K and without vibrations, dispersion or spin–orbit coupling. Each charge starts from its own lowest site, structure and spin, which a search of many sites, rebonded shapes and random moves had found in r²SCAN and HSE06, without strain and with an older build. HSE06 relaxed the atoms to 0.005 eV/Å without strain, and to 0.01 at each strain of the series. DD-r²SCAN, r²SCAN and HSEsol each moved the atoms again, without strain. Each method has its own lattice and elastic constants, and its cutoff's middle is 510 eV in HSE06, 570 eV in DD-r²SCAN, 570 eV in r²SCAN and 570 eV in HSEsol. DD-r²SCAN is a dielectric-dependent global hybrid on r²SCAN, whose 33.3% of exact exchange is the inverse of r²SCAN's optical permittivity. G₀W₀ gives only the slope of the host's gap, on r²SCAN's orbitals and lattice and among 6×6×6 k-points. Each relaxed cell was searched for lower electronic states, with an open shell's net spin held. A strained one starts from the unstrained structure and magnetic order, so another form may come lower under strain. Dipoles come from the stress less the perfect supercell's, averaged over the defect's own symmetry. Charged formation energies have Kumagai and Oba's correction, with r²SCAN's static permittivity and its slope in the strain. Their dipoles take the band edge's own slope, in place of the program's estimated offset.", "known_error": "Against measurements, and as a share of their mean size, HSE06 missed the volumes of 12 dopants in Si, Ge, GaAs and diamond by 20% on average, the pressure shifts of 16 levels in Si, Ge, GaAs and InP by 19%, and the traceless dipoles of 6 defects in Si and diamond by 26%, with every clear sign right. Most of those levels' shifts are largely the band's own. No other host was checked, and so no oxide or nitride.", "definitions": "Strain and stress are positive in tension. The conventional cell's a lies along x and its b in the plane of x and y, and tensors are listed as xx, yy, zz, yz, xz and xy. The elastic dipole is minus the formation energy's slope in the strain, with the atoms' chemical potentials fixed. The relaxation volume is that energy's slope in the pressure, where 1 Å³ is 6.24 meV/GPa. It's the crystal's change of volume at a fixed number of sites. An atom's listed neighbours are only its nearest, and may leave out bonds that are over about a tenth longer. So these volumes and the series leave out the new site that a vacancy's atom may take elsewhere, which its formation volume and enthalpy would include. A charged defect's values depend on where its electrons go, and have the Fermi level tied to the valence band's top unless they name the conduction band. Where a strain splits either edge, dipoles and slopes take its mean, while the series takes the highest valence state and the lowest conduction one. Under biaxial strain the crystal is a film on the named plane with a free face, and under uniaxial stress a bar along the named direction with free sides, both by linear elasticity. Slopes are for the printed orientation under each equivalent plane or direction. The series takes at each sign the one that lowers the energy most, as if the defect could turn. Each charge is oriented and turned by itself, so the difference of two charges' printed slopes needn't be a level's.", "notes": ["By the search it can also take the charge +1 and +2, at which it wasn't strained.", "All the methods share a supercell and k-point that needn't have the host's symmetry. Where an unpaired electron has nearly equal orbitals to choose from, that can pick one or turn the dipole.", "r²SCAN has no value for the charge 0, since its spin was shared out differently.", "r²SCAN has no value for the charge -1, since its spin was shared out differently."], "host_crystal": {"space_group": "Fm-3m", "a_b_c_Å": {"HSE06": [4.202, 4.202, 4.202], "DD-r²SCAN": [4.166, 4.166, 4.166], "r²SCAN": [4.204, 4.204, 4.204], "HSEsol": [4.175, 4.175, 4.175]}, "volume_per_atom_Å3": {"HSE06": 9.27, "DD-r²SCAN": 9.04, "r²SCAN": 9.29, "HSEsol": 9.1}, "bulk_modulus_GPa": {"HSE06": 167, "DD-r²SCAN": 181, "r²SCAN": 167, "HSEsol": 173}, "elastic_constants_in_HSE06_GPa": {"C11": 306, "C12": 97, "C44": 155}, "band_gap_eV": {"HSE06": 6.55, "DD-r²SCAN": 8.94, "r²SCAN": 5.69, "HSEsol": 6.69}, "gap_under_pressure_meV_per_GPa": {"HSE06": 64.5, "DD-r²SCAN": 64.7, "r²SCAN": 61.2, "HSEsol": 63.3, "G₀W₀": 73.0}, "dipole_to_add_per_unit_charge_for_the_conduction_band_in_HSE06_eV": [10.8, 10.8, 10.8, 0.0, 0.0, 0.0]}, "states": [{"charge": 0, "net_spin_μB": 2, "structure_in_HSE06": {"point_group_within_0.04_Å": "4/mmm", "in_words": "A site of Mg, which in the perfect crystal has 6 neighbours at a mean 2.10 Å, is empty, with 6 O at 2.10 to 2.23 Å from its middle. The largest moments, in μB, are 0.74 on O and 0.74 on O.", "nearest_atoms_Å": ["O 0.00 0.00 -2.10", "O 0.00 0.00 2.10", "O -2.22 0.00 0.00", "O 2.22 0.00 0.00", "O 0.00 2.23 0.00", "O 0.00 -2.23 0.00"]}, "elastic_dipole_eV": {"HSE06": [3.5, 3.5, 0.3, 0.0, 0.0, 0.0], "DD-r²SCAN": [4.4, 4.4, 0.5, 0.0, 0.0, 0.0], "HSEsol": [3.1, 3.1, -0.2, 0.0, 0.0, 0.0]}, "relaxation_volume_Å3": {"HSE06": 2.4, "DD-r²SCAN": 2.7, "HSEsol": 1.9}, "slopes_of_the_formation_energy": {"meV_per_%_of_biaxial_strain": {"(0 0 1)": {"HSE06": -69, "DD-r²SCAN": -85, "HSEsol": -64}, "(0 1 0), (1 0 0)": {"HSE06": -15, "DD-r²SCAN": -22, "HSEsol": -10}}, "meV_per_%_of_strain_under_uniaxial_stress": {"[1 1 0], [1 -1 0]": {"HSE06": -33, "DD-r²SCAN": -40, "HSEsol": -30}, "[1 0 -1], [0 1 1], [1 0 1], [0 1 -1]": {"HSE06": -7, "DD-r²SCAN": -10, "HSEsol": -5}}}}, {"charge": -1, "net_spin_μB": 1, "structure_in_HSE06": {"point_group_within_0.04_Å": "4mm", "in_words": "A site of Mg, which in the perfect crystal has 6 neighbours at a mean 2.10 Å, is empty, with 6 O at 2.11 to 2.23 Å from its middle. The largest moments, in μB, are 0.72 on O.", "nearest_atoms_Å": ["O 0.00 2.11 0.00", "O -2.23 0.01 0.00", "O 0.00 0.01 -2.23", "O 0.00 0.01 2.23", "O 2.23 0.01 0.00", "O 0.00 -2.23 0.00"]}, "elastic_dipole_eV": {"HSE06": [3.6, 1.9, 3.6, 0.0, 0.0, 0.0], "DD-r²SCAN": [4.2, 2.1, 4.2, 0.0, 0.0, 0.0], "HSEsol": [3.2, 1.5, 3.2, 0.0, 0.0, 0.0]}, "relaxation_volume_Å3": {"HSE06": 2.9, "DD-r²SCAN": 3.1, "HSEsol": 2.4}, "relaxation_volume_with_the_Fermi_level_at_the_conduction_band_Å3": {"HSE06": -7.4, "DD-r²SCAN": -7.3, "HSEsol": -7.7}, "slopes_of_the_formation_energy": {"meV_per_%_of_biaxial_strain": {"(0 0 1), (1 0 0)": {"HSE06": -32, "DD-r²SCAN": -38, "HSEsol": -27}, "(0 1 0)": {"HSE06": -60, "DD-r²SCAN": -71, "HSEsol": -56}}, "meV_per_%_of_strain_under_uniaxial_stress": {"[1 1 0], [1 -1 0], [0 1 1], [0 1 -1]": {"HSE06": -15, "DD-r²SCAN": -18, "HSEsol": -13}, "[1 0 -1], [1 0 1]": {"HSE06": -28, "DD-r²SCAN": -33, "HSEsol": -26}}}}, {"charge": -2, "net_spin_μB": 0, "structure_in_HSE06": {"point_group_within_0.1_Å": "m-3m", "in_words": "A site of Mg, which in the perfect crystal has 6 neighbours at a mean 2.10 Å, is empty, with 6 O at 2.24 Å from its middle.", "nearest_atoms_Å": ["O -2.24 0.00 0.00", "O 0.00 2.24 0.00", "O 0.00 0.00 -2.24", "O 0.00 0.00 2.24", "O 0.00 -2.24 0.00", "O 2.24 0.00 0.00"]}, "elastic_dipole_eV": {"HSE06": [4.9, 4.9, 4.9, 0.0, 0.0, 0.0], "DD-r²SCAN": [5.1, 5.1, 5.1, 0.0, 0.0, 0.0], "r²SCAN": [4.4, 4.4, 4.4, 0.0, 0.0, 0.0], "HSEsol": [4.7, 4.7, 4.7, 0.0, 0.0, 0.0]}, "relaxation_volume_Å3": {"HSE06": 4.7, "DD-r²SCAN": 4.5, "r²SCAN": 4.2, "HSEsol": 4.3}, "relaxation_volume_with_the_Fermi_level_at_the_conduction_band_Å3": {"HSE06": -16.0, "DD-r²SCAN": -16.2, "r²SCAN": -15.4, "HSEsol": -16.0}, "slopes_of_the_formation_energy": {"meV_per_%_of_biaxial_strain": {"(0 0 1), (0 1 0), (1 0 0)": {"HSE06": -66, "DD-r²SCAN": -71, "r²SCAN": -61, "HSEsol": -65}}, "meV_per_%_of_strain_under_uniaxial_stress": {"[1 1 0], [1 -1 0], [1 0 -1], [0 1 1], [1 0 1], [0 1 -1]": {"HSE06": -32, "DD-r²SCAN": -33, "r²SCAN": -29, "HSEsol": -30}}}}], "levels": [{"transition": "(0/-1)", "above_the_valence_band_eV": {"HSE06": 0.75, "DD-r²SCAN": 1.89, "HSEsol": 0.7}, "growth_of_its_distance_from_the_valence_band_meV_per_GPa": {"HSE06": 3, "DD-r²SCAN": 2, "HSEsol": 4}, "growth_of_its_distance_from_the_conduction_band_meV_per_GPa": {"HSE06": 61, "DD-r²SCAN": 62, "HSEsol": 60}}, {"transition": "(-1/-2)", "above_the_valence_band_eV": {"HSE06": 1.05, "DD-r²SCAN": 2.18, "HSEsol": 1.01}, "growth_of_its_distance_from_the_valence_band_meV_per_GPa": {"HSE06": 11, "DD-r²SCAN": 9, "HSEsol": 12}, "growth_of_its_distance_from_the_conduction_band_meV_per_GPa": {"HSE06": 53, "DD-r²SCAN": 56, "HSEsol": 52}}], "agreement_of_the_methods": "Each of the defect's volumes and slopes has 3 to 4 methods. Of the 18 that aren't close to zero, they agree on every sign, and their range is a median 21% of the largest size. They agree on the order of the charges' volumes.", "series_in_HSE06": {"hydrostatic_pressure": {"volume_change_%": [-1.5, 0.0, 1.5], "pressure_GPa": [2.59, 0.0, -2.42], "band_gap_eV": [6.718, 6.554, 6.395], "charge_0": {"change_in_formation_energy_meV": [33, 0, -40], "mean_distance_from_an_empty_site_of_Mg_to_its_neighbours_Å": [2.167, 2.182, 2.198]}, "charge_-1": {"change_in_formation_energy_meV": [42, 0, -48], "mean_distance_from_an_empty_site_of_Mg_to_its_neighbours_Å": [2.197, 2.213, 2.228]}, "charge_-2": {"change_in_formation_energy_meV": [70, 0, -74], "mean_distance_from_an_empty_site_of_Mg_to_its_neighbours_Å": [2.226, 2.242, 2.258]}, "(0/-1)_above_the_valence_band_eV": [0.76, 0.751, 0.743], "(-1/-2)_above_the_valence_band_eV": [1.079, 1.052, 1.027]}, "biaxial_strain_on_(0 0 1)_unless_another_is_named": {"strain_%": [-2.0, -1.0, 0.0, 1.0, 2.0], "stress_GPa": [-7.76, -3.63, 0.0, 3.2, 6.02], "volume_change_per_unit_strain": 1.36, "band_gap_eV": [6.792, 6.671, 6.554, 6.392, 6.232], "rise_of_the_valence_top_beyond_its_mean_slope_meV": [51, 29, 0, 15, 28], "charge_0": {"plane": ["(0 1 0)", "(0 1 0)", null, "(0 0 1)", "(0 0 1)"], "change_in_formation_energy_meV": [-7, 6, 0, -72, -148], "mean_distance_from_an_empty_site_of_Mg_to_its_neighbours_Å": [2.154, 2.168, 2.182, 2.198, 2.213]}, "charge_-1": {"plane": ["(0 0 1)", "(0 0 1)", null, "(0 1 0)", "(0 1 0)"], "change_in_formation_energy_meV": [-26, -6, 0, -81, -172], "mean_distance_from_an_empty_site_of_Mg_to_its_neighbours_Å": [2.184, 2.198, 2.213, 2.227, 2.242]}, "charge_-2": {"change_in_formation_energy_meV": [-11, -2, 0, -104, -223], "mean_distance_from_an_empty_site_of_Mg_to_its_neighbours_Å": [2.213, 2.228, 2.242, 2.256, 2.27]}, "(0/-1)_above_the_valence_band_eV": [0.732, 0.739, 0.751, 0.742, 0.727], "(-1/-2)_above_the_valence_band_eV": [1.067, 1.057, 1.052, 1.03, 1.002]}, "uniaxial_stress_along_[1 1 0]_unless_another_is_named": {"strain_%": [-1.0, 0.0, 1.0], "stress_GPa": [-3.36, 0.0, 3.15], "volume_change_per_unit_strain": 0.65, "band_gap_eV": [6.59, 6.554, 6.438], "rise_of_the_valence_top_beyond_its_mean_slope_meV": [33, 0, 45], "charge_0": {"direction": ["[1 0 -1]", null, "[1 1 0]"], "change_in_formation_energy_meV": [-4, 0, -36], "mean_distance_from_an_empty_site_of_Mg_to_its_neighbours_Å": [2.177, 2.182, 2.19]}, "charge_-1": {"direction": ["[1 1 0]", null, "[1 0 -1]"], "change_in_formation_energy_meV": [-25, 0, -78], "mean_distance_from_an_empty_site_of_Mg_to_its_neighbours_Å": [2.206, 2.213, 2.22]}, "charge_-2": {"change_in_formation_energy_meV": [-38, 0, -126], "mean_distance_from_an_empty_site_of_Mg_to_its_neighbours_Å": [2.235, 2.242, 2.249]}, "(0/-1)_above_the_valence_band_eV": [0.73, 0.751, 0.709], "(-1/-2)_above_the_valence_band_eV": [1.039, 1.052, 1.004]}}, "run_times": ["HSE06 relaxation and search for lower states of the perfect supercell, in the DFT code (160 atoms): 27 s on one H100.", "HSE06 relaxation and search for lower states, in the DFT code, 3 runs (159 atoms): 24 to 33 s each on one H200.", "HSE06 relaxations and searches for lower states under strain of the perfect supercell, in the DFT code (160 atoms): 40 s on one H100.", "HSE06 relaxations and searches for lower states under strain of the perfect supercell, in the DFT code, 4 runs (160 atoms): 38 to 82 s each on one H200.", "HSE06 relaxations and searches for lower states under strain, in the DFT code, 3 runs (159 atoms): 158 to 221 s each on one H200.", "DD-r²SCAN relaxation and search for lower states of the perfect supercell, in the DFT code (160 atoms): 33 s on one H200.", "DD-r²SCAN relaxation and search for lower states, in the DFT code, 3 runs (159 atoms): 33 to 58 s each on one H200.", "r²SCAN relaxation and search for lower states of the perfect supercell, in the DFT code (160 atoms): 104 s on 8 vCPUs (AMD EPYC).", "r²SCAN relaxation and search for lower states, in the DFT code, 3 runs (159 atoms): 139 to 516 s each on 8 vCPUs (AMD EPYC).", "HSEsol relaxation and search for lower states of the perfect supercell, in the DFT code (160 atoms): 41 s on one H200.", "HSEsol relaxation and search for lower states, in the DFT code, 3 runs (159 atoms): 33 to 48 s each on one H200."]}